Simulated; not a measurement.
{"material": "I4/mmm Ba₂ZrS₄(001) on P6₃/mmc InSe(0001)", "family": "junctions of semiconductors and insulators", "design": {"substrate": "InSe", "film": "Ba2ZrS4", "fit": 1}, "method": "One abrupt interface between two stoichiometric slabs in vacuum, at 0 K, with the film strained to the substrate. Indices are on the axes of each space group's standard setting. Each crystal was relaxed beforehand in r²SCAN+rVV10 in VASP. The learned potential PET-MAD ranked its faces and endings, and with D3 chose the arrangement, and but for magnetic metals and some other magnets set the film's thinning and inner displacements and each slab's far face, which DFT holds as they are. r²SCAN+rVV10 in our DFT code (PAW, 480 eV, dipole correction) relaxed up to 6 Å on each side of the interface, and the same atoms of each slab alone, for up to three pairs of endings. The values are those of the pair with the highest work of separation less the cost of its two cuts, which is the potential's less what the bare slabs gain in DFT. Band edges are those of the unstrained bulk crystals in HSE06, plus any spin–orbit shift from r²SCAN in VASP, lined up by the atoms' potentials in each slab's middle, and followed to the interface along any field there.", "check_against_measurements": {"summary": "The valence offsets were compared with published measurements on 103 pairs, whatever face was measured, and the conduction offsets on 40, many of them derived from measured gaps. They were 0.91 and 0.93 eV off (root mean square). Half of the valence offsets were within 0.38 eV, but 19 missed by over 1 eV, and the worst by 3.9 eV. Sorted afterwards, those with a face that is said to be made neutral by a partly filled plane, or with a warning of a field, did no better than predicting no change, and those with a gap of over 6 eV were about 1.2 eV off. The work and the dipole are unchecked. About a fifth of the library was added after this comparison: most of its magnets, ordered alloys and semimetals, every crystal of over 24 atoms, and those with Pr, Nd or a noble gas.", "properties": {"valence offset": {"bar": "missed, with a mean error in a change of 0.92 eV, against a bar of 0.35 and 1.76 for predicting no change", "least_change_taken_as_resolved": "0.95 eV"}, "conduction offset": {"bar": "missed, with a mean error in a change of 0.70 eV, against a bar of 0.35 and 1.42 for predicting no change", "least_change_taken_as_resolved": "0.95 eV"}}}, "known_limit": "Our DFT code often warns that a k-mesh, which is shifted off Γ, lacks the crystal's symmetry. For 107 bulk crystals with that warning, the HSE06 gaps were within 0.1 eV of VASP's. Its effect on the slabs is untested.", "warnings": ["Nothing tests how far the two crystals would react in time, or whether this interface could be grown. Other faces, endings or oxygen contents can give very different values."], "substrate": {"formula": "InSe", "space_group": "P6_3/mmc", "lattice_lengths_A": [4.026, 4.026, 16.911], "face": "(0001)", "cells_in_the_ending": 1, "outer_planes_before_relaxing": "Se, In at 1.3 Å", "on_the_relaxed_bare_face": "each element's outermost atom lies at a depth of 0.0 Å for Se and 1.3 Å for In", "hse06_gap_eV": 1.12, "r2scan_rvv10_gap_without_spin_orbit_coupling_eV": 0.81, "spin_orbit_coupling_included": true, "bare_ionisation_energy_eV": 5.69, "bare_electron_affinity_eV": 4.57}, "film": {"formula": "Ba2ZrS4", "space_group": "I4/mmm", "lattice_lengths_A": [4.958, 4.958, 15.764], "face": "(001)", "cells_in_the_ending": 1, "outer_planes_before_relaxing": "S, Ba at 0.3 Å, ZrS₂ at 2.6 Å", "on_the_relaxed_bare_face": "each element's outermost atom lies at a depth of 0.0 Å for S, 0.4 Å for Ba and 2.6 Å for Zr", "note": "The lattice lengths are the unstrained crystal's, and the bare levels the strained film's.", "hse06_gap_eV": 1.36, "r2scan_rvv10_gap_without_spin_orbit_coupling_eV": 0.9, "spin_orbit_coupling_included": true, "bare_ionisation_energy_eV": 4.8, "bare_electron_affinity_eV": 3.44}, "fit": "3 cells of Ba₂ZrS₄(001) on 5 of InSe(0001), with [1-10] along [1-100], in 70.2 Å² and 123 atoms; the film is strained by −0.6% and −4.3% in the plane and +1.5% along its normal", "values": {"valence_offset_eV": 0.58, "conduction_offset_eV": 0.82, "work_of_separation_J_per_m2": 0.31, "shortest_distance_across_A": 3.52, "interface_dipole_eV": -0.31, "alignment": "staggered (type II), with the lower conduction edge in InSe and the higher valence edge in Ba₂ZrS₄"}, "standard_errors": {}, "definitions": {"valence_offset_eV": "The film's valence edge less the substrate's.", "conduction_offset_eV": "The film's conduction edge less the substrate's.", "work_of_separation_J_per_m2": "The energy to part the interface into two relaxed slabs, with the film still strained.", "shortest_distance_across_A": "The shortest distance between an atom of the substrate and one of the film.", "interface_dipole_eV": "How far joining raises the film's levels against the substrate's, from where a common vacuum level puts them."}, "search": ["the learned potential PET-MAD, with D3's dispersion, relaxed 32 placings, and has a work of separation of 0.35 J/m² for this one", "InSe ends, before relaxing and in one cell of its face, in Se, In at 1.3 Å", "Ba₂ZrS₄ ends, before relaxing and in one cell of its face, in S, Ba at 0.3 Å, ZrS₂ at 2.6 Å"], "other_endings": [], "bonding": "shortest distance across 3.52 Å (S–Se, the film's atom first); contacts within 1.17 times their covalent radii and 0.7 Å of both atoms' shortest: Ba–Se 5.7 per nm² at 3.72–3.84 Å", "structure": {"cell_A": [[0.0, 6.973, 0.0], [-10.064, -3.486, 0.0], [0.0, 0.0, 60.48]], "symbols": "Se In In Se Se In In Se Se In In Se Se In In Se Se In In Se Se In In Se Se In In Se Se In In Se Se In In Se Se In In Se Se In In Se Se In In Se Se In In Se Se In In Se Se In In Se S Ba Zr S S Ba S S Ba Zr S S Ba S S Ba Zr S S Ba S S Ba Zr S S Ba S S Ba Zr S S Ba S S Ba Zr S S Ba S S Ba Zr S S Ba S S Ba Zr S S Ba S S Ba Zr S S Ba S", "substrate_atoms": 60, "positions_from_the_learned_potential_A": [[-8.04, 2.33, 7.04], [-6.03, 1.17, 8.31], [-6.04, 1.16, 11.11], [-8.05, 2.32, 12.38], [-6.04, 1.16, 15.51], [-8.05, 2.32, 16.78], [-8.05, 2.32, 19.57], [-6.04, 1.16, 20.83], [-8.05, 2.32, 23.96], [-6.04, 1.16, 25.24], [-6.05, 1.12, 28.05], [-8.06, 2.31, 29.33], [-4.02, 2.33, 7.04], [-2.01, 1.17, 8.31], [-2.01, 1.16, 11.11], [-4.03, 2.32, 12.38], [-2.01, 1.16, 15.51], [-4.03, 2.32, 16.78], [-4.03, 2.32, 19.57], [-2.01, 1.16, 20.83], [-4.03, 2.32, 23.96], [-2.01, 1.17, 25.21], [-2.0, 1.17, 28.0], [-4.03, 2.27, 29.32], [-6.03, -1.16, 7.04], [-4.02, 4.66, 8.31], [-4.03, 4.65, 11.11], [-6.04, -1.16, 12.38], [-4.03, 4.65, 15.51], [-6.04, -1.16, 16.78], [-6.04, -1.16, 19.57], [-4.03, 4.65, 20.83], [-6.04, -1.16, 23.96], [-4.03, 4.64, 25.23], [-4.0, 4.61, 28.04], [-6.04, -1.23, 29.31], [-10.06, -1.16, 7.04], [-8.05, -2.32, 8.31], [-8.05, -2.32, 11.11], [0.0, 2.32, 12.38], [-8.05, -2.32, 15.51], [0.0, 2.32, 16.78], [0.0, 2.32, 19.57], [-8.05, -2.32, 20.83], [0.0, 2.32, 23.96], [-8.05, -2.32, 25.22], [-8.07, -2.34, 28.02], [-0.01, 2.38, 29.29], [-2.01, 5.82, 7.04], [-10.06, 1.17, 8.31], [0.0, 4.65, 11.11], [-2.01, 5.81, 12.38], [0.0, 4.65, 15.51], [-2.01, 5.81, 16.78], [-2.01, 5.81, 19.57], [0.0, 4.65, 20.83], [-2.01, 5.81, 23.96], [-0.0, 4.66, 25.21], [-10.06, 1.19, 27.99], [-2.0, 5.84, 29.31], [-6.39, 0.6, 53.44], [-6.38, 4.09, 53.03], [-6.39, 0.6, 50.87], [-4.72, -1.15, 50.83], [-8.06, -1.14, 50.83], [-6.39, 4.09, 48.54], [-6.39, 0.6, 48.23], [-6.39, 4.09, 45.45], [-6.39, 0.6, 45.13], [-6.39, 4.09, 42.84], [-8.06, -1.14, 42.83], [-4.71, -1.14, 42.83], [-6.39, 0.6, 40.54], [-6.39, 4.09, 40.22], [-6.39, 0.6, 37.44], [-6.39, 4.09, 37.13], [-6.39, 0.61, 34.78], [-8.07, 2.34, 34.9], [-4.67, 2.31, 34.87], [-6.37, 4.03, 32.56], [-6.37, 0.71, 32.25], [-3.03, 4.08, 53.44], [-3.03, 0.6, 53.03], [-3.03, 4.09, 50.87], [-1.36, 2.34, 50.83], [-4.71, 2.34, 50.83], [-3.03, 0.6, 48.54], [-3.03, 4.09, 48.23], [-3.03, 0.6, 45.45], [-3.03, 4.09, 45.13], [-3.03, 0.6, 42.84], [-4.71, 2.35, 42.83], [-1.36, 2.35, 42.83], [-3.03, 4.09, 40.54], [-3.03, 0.6, 40.22], [-3.03, 4.09, 37.44], [-3.03, 0.6, 37.13], [-3.03, 4.09, 34.79], [-4.74, -1.17, 34.81], [-1.38, 5.86, 34.87], [-3.02, 0.6, 32.56], [-3.04, 4.09, 32.26], [-9.74, -2.89, 53.44], [-9.74, 0.6, 53.03], [-9.74, -2.88, 50.87], [-8.07, 2.34, 50.83], [-1.36, 5.83, 50.83], [-9.74, 0.6, 48.54], [-9.74, -2.89, 48.23], [-9.74, 0.6, 45.45], [-9.74, -2.88, 45.13], [-9.74, 0.6, 42.84], [-1.35, 5.83, 42.83], [-8.07, 2.35, 42.83], [-9.74, -2.88, 40.54], [-9.74, 0.6, 40.22], [-9.74, -2.89, 37.44], [-9.74, 0.6, 37.13], [-9.74, -2.89, 34.79], [-1.32, 2.37, 34.8], [-8.06, -1.15, 34.76], [-9.74, 0.66, 32.56], [-9.75, -3.01, 32.25]], "relaxed_positions_A": [[-8.04, 2.33, 7.04], [-6.03, 1.17, 8.31], [-6.04, 1.16, 11.11], [-8.05, 2.32, 12.38], [-6.04, 1.16, 15.51], [-8.05, 2.32, 16.78], [-8.05, 2.32, 19.57], [-6.04, 1.16, 20.83], [-8.05, 2.32, 23.96], [-6.04, 1.15, 25.25], [-6.05, 1.14, 28.05], [-8.06, 2.32, 29.31], [-4.02, 2.33, 7.04], [-2.01, 1.17, 8.31], [-2.01, 1.16, 11.11], [-4.03, 2.32, 12.38], [-2.01, 1.16, 15.51], [-4.03, 2.32, 16.78], [-4.03, 2.32, 19.57], [-2.01, 1.16, 20.83], [-4.03, 2.32, 23.96], [-2.01, 1.17, 25.21], [-2.01, 1.17, 27.99], [-4.03, 2.28, 29.3], [-6.03, -1.16, 7.04], [-4.02, 4.66, 8.31], [-4.03, 4.65, 11.11], [-6.04, -1.16, 12.38], [-4.03, 4.65, 15.51], [-6.04, -1.16, 16.78], [-6.04, -1.16, 19.57], [-4.03, 4.65, 20.83], [-6.04, -1.16, 23.96], [-4.02, 4.64, 25.24], [-4.0, 4.62, 28.04], [-6.04, -1.22, 29.29], [-10.06, -1.16, 7.04], [-8.05, -2.32, 8.31], [-8.05, -2.32, 11.11], [0.0, 2.32, 12.38], [-8.05, -2.32, 15.51], [0.0, 2.32, 16.78], [0.0, 2.32, 19.57], [-8.05, -2.32, 20.83], [0.0, 2.32, 23.96], [-8.05, -2.33, 25.23], [-8.07, -2.34, 28.01], [-0.01, 2.38, 29.27], [-2.01, 5.82, 7.04], [-10.06, 1.17, 8.31], [0.0, 4.65, 11.11], [-2.01, 5.81, 12.38], [0.0, 4.65, 15.51], [-2.01, 5.81, 16.78], [-2.01, 5.81, 19.57], [0.0, 4.65, 20.83], [-2.01, 5.81, 23.96], [-0.0, 4.66, 25.21], [-10.06, 1.2, 27.98], [-2.0, 5.84, 29.29], [-6.38, 0.59, 53.43], [-6.38, 4.08, 53.02], [-6.38, 0.6, 50.86], [-4.71, -1.15, 50.82], [-8.06, -1.15, 50.83], [-6.38, 4.09, 48.54], [-6.39, 0.59, 48.22], [-6.39, 4.08, 45.44], [-6.38, 0.6, 45.12], [-6.39, 4.09, 42.83], [-8.06, -1.14, 42.83], [-4.71, -1.14, 42.83], [-6.38, 0.6, 40.53], [-6.39, 4.08, 40.22], [-6.39, 0.6, 37.44], [-6.38, 4.09, 37.12], [-6.38, 0.6, 34.79], [-8.06, 2.34, 34.87], [-4.68, 2.31, 34.85], [-6.38, 4.03, 32.57], [-6.38, 0.7, 32.23], [-3.03, 4.08, 53.43], [-3.03, 0.6, 53.02], [-3.03, 4.08, 50.86], [-1.36, 2.33, 50.82], [-4.71, 2.34, 50.83], [-3.03, 0.6, 48.54], [-3.03, 4.08, 48.22], [-3.03, 0.6, 45.44], [-3.03, 4.09, 45.12], [-3.03, 0.6, 42.83], [-4.71, 2.34, 42.83], [-1.35, 2.34, 42.83], [-3.03, 4.09, 40.53], [-3.03, 0.59, 40.22], [-3.03, 4.08, 37.44], [-3.03, 0.6, 37.12], [-3.03, 4.08, 34.8], [-4.74, -1.17, 34.8], [-1.38, 5.86, 34.85], [-3.03, 0.6, 32.57], [-3.03, 4.09, 32.23], [-9.74, -2.9, 53.43], [-9.74, 0.6, 53.02], [-9.74, -2.89, 50.86], [-8.07, 2.33, 50.82], [-1.35, 5.83, 50.83], [-9.74, 0.6, 48.54], [-9.74, -2.89, 48.22], [-9.74, 0.6, 45.44], [-9.74, -2.89, 45.12], [-9.74, 0.6, 42.83], [-1.35, 5.83, 42.83], [-8.06, 2.34, 42.83], [-9.74, -2.89, 40.53], [-9.74, 0.59, 40.22], [-9.74, -2.89, 37.44], [-9.74, 0.6, 37.12], [-9.74, -2.89, 34.79], [-1.32, 2.37, 34.8], [-8.06, -1.15, 34.77], [-9.74, 0.65, 32.56], [-9.74, -2.99, 32.22]], "largest_force_eV_per_A": 0.039}, "notes_on_the_results": {"warnings": ["In the slab of Ba₂ZrS₄, the elements' potentials have shifted from the bulk's by amounts that differ by 0.26 eV, and their mean places its edges."]}, "run_times": ["structure search with the learned potential PET-MAD and D3 (123 atoms): 128 s on 16 vCPUs (AMD EPYC).", "r²SCAN+rVV10 potentials and edges of a bulk crystal in our DFT code, 2 runs (7 to 8 atoms): 7 to 8 s each on 16 vCPUs (AMD EPYC, Intel Xeon).", "HSE06 band edges of a bulk crystal in our DFT code, 2 runs (7 to 8 atoms): 10 to 14 s each on 16 vCPUs (AMD EPYC, Intel Xeon).", "r²SCAN+rVV10 relaxation of a slab in our DFT code, 3 runs (60 to 123 atoms): 78 to 645 s each on 16 vCPUs (Intel Xeon).", "r²SCAN+rVV10 single point of a slab in our DFT code, 3 runs (60 to 123 atoms): 35 to 258 s each on 16 vCPUs (Intel Xeon)."]}